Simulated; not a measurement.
{"formula": "Sr2Al2GeO7", "space_group": "P2_1", "property": "band gap", "method": {"name": "HSE06, without phonons or spin–orbit coupling, but for the values that name the coupling", "program": "dft"}, "notes": ["Coordinates of k are in the reciprocal axes of the conventional cell."], "values": {"band_gap_eV": 5.38, "gap_type": "indirect", "valence_top_at": "zone-boundary point k = (0.5, 0, 0)", "conduction_bottom_at": "Γ", "least_direct_gap_eV": 5.57, "least_direct_gap_at": "Γ", "band_gap_with_spin_orbit_eV": 5.37}, "structure": {"cell": {"a": 5.337, "b": 7.921, "c": 7.93, "beta": 90.72}, "sites": [["Sr", "2a", 0.0058, 0, 0.3988], ["Sr", "2a", 0.0176, 0.3219, 0.0749], ["Al", "2a", 0.4681, 0.5225, 0.8949], ["Al", "2a", 0.4991, 0.6673, 0.25], ["Ge", "2a", 0.4644, 0.8097, 0.6082], ["O", "2a", 0.2101, 0.0236, 0.111], ["O", "2a", 0.2135, 0.3069, 0.3924], ["O", "2a", 0.3114, 0.7452, 0.4184], ["O", "2a", 0.3182, 0.335, 0.8236], ["O", "2a", 0.3187, 0.0051, 0.6519], ["O", "2a", 0.3237, 0.5744, 0.0874], ["O", "2a", 0.3295, 0.6747, 0.7572]], "relaxed_in": "r²SCAN", "starting_structure": "a guess, made by putting other elements into another crystal's structure, and relaxing or resizing it with learned potentials"}, "ground_state": {"method": "r²SCAN", "program": "dft", "energy_above_hull_meV_per_atom": 0, "band_gap_eV": 4.32, "magnetic_order": "none"}, "notes_on_the_results": {"notes": ["The gap with spin–orbit coupling is HSE06's, less the 0.01 eV that the coupling takes from the gap in r²SCAN on this structure."], "on_the_method": {"known_error": "In our tests on crystals other than halides to which it gave 4 to 6 eV, HSE06 missed 14 measured band gaps by 0.4 eV on average, nearly always too narrow, and 28 edges of absorption by as much, either way."}}, "run_times": {"this_property": ["HSE06 single point with band energies (24 atoms, 16 k-points, bands at 4 k-points): 37 s on 16 vCPUs (AMD EPYC).", "r²SCAN+SOC single point with band energies (24 atoms, 24 k-points, with a search for the band edges over many further k-points): 1.8 min on 16 vCPUs (AMD EPYC).", "Together these used 38 vCPU-minutes.", "Of these, the runs added for a study of the band edges with spin–orbit coupling (methods run: r²SCAN+SOC) used 28 vCPU-minutes.", "A calculation may also rest on runs that weren't added for it."]}}